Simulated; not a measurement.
{"series": "Reactions with Al(CH3)3 in the gas: exchange of ligands, by its Al–CH3, at a precursor's F", "what_changes": "the precursor, which may be a fragment of one or the product of its earlier exchanges, and may never have been made", "about": "These values are gathered from the members' own records, and the series may have further members that aren't given here. A pair of members is compared in the methods that have both. The methods disagree on it if two put it in opposite orders, each by more than any stated margin, and it's otherwise too close to tell if one is within that margin. Signs are counted likewise. A percentage is null where the mean size is within the margin. Agreement between methods doesn't show that they're right.", "quantities": [{"quantity": "the reaction's enthalpy at 298 K, in kJ/mol", "methods_and_checks": ["Single points in def2-TZVPD in PySCF, on ωB97X-D3(BJ) structures (or in a few cases ωB97X-V's) that the learned potential OrbMol-v2 proposed, with harmonic thermal terms. Each is one reaction of free molecules in the gas, which was listed by rule, and the pair may react faster in another way. Against measurements on small molecules, ωB97M-V missed three of our five marks. Its reaction enthalpies are off by 7 kJ/mol on average (8%) in 27 cases with no transition metal, which passed, and by 20 (24%) in 14 with one, which missed. Its 16 rates of abstraction are off threefold on average, which passed. Its 12 other rates are off twentyfold, and their changes between like cases by 106%, which missed. The worst are its only two of transition metals: Ti(NMe2)4 with NH3 is ten million times too slow, for no known reason, and Fe(CO)4 with H2, which changes spin, 20,000 times too fast. Its 20 activation energies are off by 7 kJ/mol (42%), which missed. In that order CCSD(T), which lacks that Ti case, is off by 6%, 16%, elevenfold, eightfold and 21%. Four more cases have no calculated rate. Nearly all the rates are of silanes and germanes, and none is of Mo, W, Ru, Rh or Ir, nor of an exchange between centres, a silylation, an addition to an oxo or a transfer of O."], "members": [{"member": "Al(CH3)F2 + Al(CH3)3 → Al(CH3)2F + Al(CH3)2F", "note": "Its own record has doubts.", "ωB97M-V": -13.8, "PW6B95-D3(BJ)": -14.1, "PBE0-D3(BJ)": -13.5, "r²SCAN-D4": -13.5}, {"member": "AlF3 + Al(CH3)3 → Al(CH3)F2 + Al(CH3)2F", "note": "Its own record has doubts.", "ωB97M-V": -40.4, "PW6B95-D3(BJ)": -40.8, "PBE0-D3(BJ)": -39.4, "r²SCAN-D4": -38.3}, {"member": "Ga(CH3)2F + Al(CH3)3 → Ga(CH3)3 + Al(CH3)2F", "ωB97M-V": -70.4, "PW6B95-D3(BJ)": -68.8, "PBE0-D3(BJ)": -68.3, "r²SCAN-D4": -68.3}, {"member": "Ga(CH3)F2 + Al(CH3)3 → Ga(CH3)2F + Al(CH3)2F", "note": "Its own record has doubts.", "ωB97M-V": -99.3, "PW6B95-D3(BJ)": -98.6, "PBE0-D3(BJ)": -96.7, "r²SCAN-D4": -97.7}, {"member": "GaF3 + Al(CH3)3 → Ga(CH3)F2 + Al(CH3)2F", "note": "Its own record has doubts.", "ωB97M-V": -144.7, "PW6B95-D3(BJ)": -145.5, "PBE0-D3(BJ)": -141.9, "r²SCAN-D4": -142.8}, {"member": "Hf(CH3)2F2 + Al(CH3)3 → Hf(CH3)3F + Al(CH3)2F", "ωB97M-V": 34.3, "PW6B95-D3(BJ)": 33.7, "PBE0-D3(BJ)": 35.6, "r²SCAN-D4": 35.5}, {"member": "Hf(CH3)3F + Al(CH3)3 → Hf(CH3)4 + Al(CH3)2F", "ωB97M-V": 40.2, "PW6B95-D3(BJ)": 38.2, "PBE0-D3(BJ)": 39.8, "r²SCAN-D4": 39.4}, {"member": "Hf(CH3)F3 + Al(CH3)3 → Hf(CH3)2F2 + Al(CH3)2F", "note": "Its own record has doubts.", "ωB97M-V": 24.3, "PW6B95-D3(BJ)": 23.6, "PBE0-D3(BJ)": 25.7, "r²SCAN-D4": 26.1}, {"member": "HfF4 + Al(CH3)3 → Hf(CH3)F3 + Al(CH3)2F", "note": "Its own record has doubts.", "ωB97M-V": 11.1, "PW6B95-D3(BJ)": 9.9, "PBE0-D3(BJ)": 12.4, "r²SCAN-D4": 13.5}, {"member": "In(CH3)2F + Al(CH3)3 → In(CH3)3 + Al(CH3)2F", "ωB97M-V": -82.0, "PW6B95-D3(BJ)": -79.6, "PBE0-D3(BJ)": -78.6, "r²SCAN-D4": -76.0}, {"member": "In(CH3)F2 + Al(CH3)3 → In(CH3)2F + Al(CH3)2F", "note": "Its own record has doubts.", "ωB97M-V": -119.7, "PW6B95-D3(BJ)": -119.8, "PBE0-D3(BJ)": -117.7, "r²SCAN-D4": -117.4}, {"member": "InF3 + Al(CH3)3 → In(CH3)F2 + Al(CH3)2F", "note": "Its own record has doubts.", "ωB97M-V": -168.1, "PW6B95-D3(BJ)": -170.9, "PBE0-D3(BJ)": -167.0, "r²SCAN-D4": -166.8}, {"member": "Ir(CH3)2F4 + Al(CH3)3 → Ir(CH3)3F3 + Al(CH3)2F", "note": "Its own record has doubts.", "ωB97M-V": -175.3, "PW6B95-D3(BJ)": -169.6, "PBE0-D3(BJ)": -168.5, "r²SCAN-D4": -156.2}, {"member": "Ir(CH3)3F3 + Al(CH3)3 → Ir(CH3)4F2 + Al(CH3)2F", "note": "Its own record has doubts.", "ωB97M-V": -159.6, "PW6B95-D3(BJ)": -155.6, "PBE0-D3(BJ)": -151.3, "r²SCAN-D4": -144.0}, {"member": "Ir(CH3)F5 + Al(CH3)3 → Ir(CH3)2F4 + Al(CH3)2F (Ir(CH3)F5 as a quartet)", "note": "Its own record has doubts.", "ωB97M-V": -302.1, "PW6B95-D3(BJ)": -298.4, "PBE0-D3(BJ)": -274.2, "r²SCAN-D4": -241.9}, {"member": "IrF6 + Al(CH3)3 → Ir(CH3)F5 + Al(CH3)2F (IrF6 as a quartet) (Ir(CH3)F5 as a quartet)", "note": "Its own record has doubts.", "ωB97M-V": -205.9, "PW6B95-D3(BJ)": -201.9, "PBE0-D3(BJ)": -194.4, "r²SCAN-D4": -185.7}, {"member": "Mo(CH3)2F4 + Al(CH3)3 → Mo(CH3)3F3 + Al(CH3)2F", "note": "Its own record has doubts.", "ωB97M-V": -72.4, "PW6B95-D3(BJ)": -69.6, "PBE0-D3(BJ)": -66.3, "r²SCAN-D4": -53.1}, {"member": "Mo(CH3)3F3 + Al(CH3)3 → Mo(CH3)4F2 + Al(CH3)2F", "note": "Its own record has doubts.", "ωB97M-V": -77.8, "PW6B95-D3(BJ)": -80.4, "PBE0-D3(BJ)": -76.1, "r²SCAN-D4": -65.3}, {"member": "Mo(CH3)F5 + Al(CH3)3 → Mo(CH3)2F4 + Al(CH3)2F", "note": "Its own record has doubts.", "ωB97M-V": -109.8, "PW6B95-D3(BJ)": -111.5, "PBE0-D3(BJ)": -103.9, "r²SCAN-D4": -94.5}, {"member": "MoF5 + Al(CH3)3 → Mo(CH3)F4 + Al(CH3)2F", "ωB97M-V": -121.9, "PW6B95-D3(BJ)": -123.7, "PBE0-D3(BJ)": -118.5, "r²SCAN-D4": -112.8}, {"member": "MoF6 + Al(CH3)3 → Mo(CH3)F5 + Al(CH3)2F", "ωB97M-V": -80.0, "PW6B95-D3(BJ)": -82.7, "PBE0-D3(BJ)": -72.8, "r²SCAN-D4": -58.7}, {"member": "MoO2F2 + Al(CH3)3 → MoO2(CH3)F + Al(CH3)2F", "ωB97M-V": -78.7, "PW6B95-D3(BJ)": -79.8, "PBE0-D3(BJ)": -76.0, "r²SCAN-D4": -70.2}, {"member": "MoOF4 + Al(CH3)3 → MoO(CH3)F3 + Al(CH3)2F", "note": "Its own record has doubts.", "ωB97M-V": -84.2, "PW6B95-D3(BJ)": -84.9, "PBE0-D3(BJ)": -78.9, "r²SCAN-D4": -69.9}, {"member": "Nb(CH3)2F3 + Al(CH3)3 → Nb(CH3)3F2 + Al(CH3)2F", "ωB97M-V": -22.6, "PW6B95-D3(BJ)": -25.8, "PBE0-D3(BJ)": -22.5, "r²SCAN-D4": -20.6}, {"member": "Nb(CH3)3F2 + Al(CH3)3 → Nb(CH3)4F + Al(CH3)2F", "ωB97M-V": 30.8, "PW6B95-D3(BJ)": 31.3, "PBE0-D3(BJ)": 32.8, "r²SCAN-D4": 43.0}, {"member": "Nb(CH3)F4 + Al(CH3)3 → Nb(CH3)2F3 + Al(CH3)2F", "ωB97M-V": -31.9, "PW6B95-D3(BJ)": -35.1, "PBE0-D3(BJ)": -31.0, "r²SCAN-D4": -27.7}, {"member": "NbF5 + Al(CH3)3 → Nb(CH3)F4 + Al(CH3)2F", "note": "Its own record has doubts.", "ωB97M-V": -43.3, "PW6B95-D3(BJ)": -45.7, "PBE0-D3(BJ)": -40.7, "r²SCAN-D4": -36.1}, {"member": "Pt(CH3)2F4 + Al(CH3)3 → Pt(CH3)3F3 + Al(CH3)2F", "note": "Its own record has doubts.", "ωB97M-V": -228.4, "PW6B95-D3(BJ)": -222.8, "PBE0-D3(BJ)": -222.9, "r²SCAN-D4": -207.0}, {"member": "ReF6 + Al(CH3)3 → Re(CH3)F5 + Al(CH3)2F", "note": "Its own record has doubts.", "ωB97M-V": -109.0, "PW6B95-D3(BJ)": -109.3, "PBE0-D3(BJ)": -102.6, "r²SCAN-D4": -94.8}, {"member": "Rh(CH3)2F4 + Al(CH3)3 → Rh(CH3)3F3 + Al(CH3)2F", "note": "Its own record has doubts.", "ωB97M-V": -164.6, "PW6B95-D3(BJ)": -164.2, "PBE0-D3(BJ)": -161.0, "r²SCAN-D4": -155.4}, {"member": "Rh(CH3)3F3 + Al(CH3)3 → Rh(CH3)4F2 + Al(CH3)2F", "note": "Its own record has doubts.", "ωB97M-V": -188.9, "PW6B95-D3(BJ)": -180.6, "PBE0-D3(BJ)": -175.1, "r²SCAN-D4": -152.1}, {"member": "Ru(CH3)2F3 + Al(CH3)3 → Ru(CH3)3F2 + Al(CH3)2F (Ru(CH3)2F3 as a quartet)", "note": "Its own record has doubts.", "ωB97M-V": -168.4, "PW6B95-D3(BJ)": -174.2, "PBE0-D3(BJ)": -157.5, "r²SCAN-D4": -139.4}, {"member": "Ru(CH3)F4 + Al(CH3)3 → Ru(CH3)2F3 + Al(CH3)2F (Ru(CH3)F4 as a quartet) (Ru(CH3)2F3 as a quartet)", "note": "Its own record has doubts.", "ωB97M-V": -141.0, "PW6B95-D3(BJ)": -140.0, "PBE0-D3(BJ)": -136.5, "r²SCAN-D4": -128.6}, {"member": "RuF5 + Al(CH3)3 → Ru(CH3)F4 + Al(CH3)2F (RuF5 as a quartet) (Ru(CH3)F4 as a quartet)", "ωB97M-V": -300.5, "PW6B95-D3(BJ)": -296.7, "PBE0-D3(BJ)": -287.8, "r²SCAN-D4": -272.4}, {"member": "RuO(CH3)2F2 + Al(CH3)3 → RuO(CH3)3F + Al(CH3)2F", "ωB97M-V": -165.2, "PW6B95-D3(BJ)": -163.0, "PBE0-D3(BJ)": -161.4, "r²SCAN-D4": -151.4}, {"member": "RuOF4 + Al(CH3)3 → RuO(CH3)F3 + Al(CH3)2F", "note": "Its own record has doubts.", "ωB97M-V": -241.2, "PW6B95-D3(BJ)": -240.6, "PBE0-D3(BJ)": -232.3, "r²SCAN-D4": -219.4}, {"member": "SiF(CH3)3 + Al(CH3)3 → Si(CH3)4 + Al(CH3)2F", "ωB97M-V": -43.2, "PW6B95-D3(BJ)": -43.4, "PBE0-D3(BJ)": -45.0, "r²SCAN-D4": -43.3}, {"member": "SiF2(CH3)2 + Al(CH3)3 → SiF(CH3)3 + Al(CH3)2F", "ωB97M-V": -41.3, "PW6B95-D3(BJ)": -41.5, "PBE0-D3(BJ)": -42.5, "r²SCAN-D4": -41.1}, {"member": "SiF3CH3 + Al(CH3)3 → SiF2(CH3)2 + Al(CH3)2F", "ωB97M-V": -49.6, "PW6B95-D3(BJ)": -49.9, "PBE0-D3(BJ)": -50.2, "r²SCAN-D4": -49.0}, {"member": "SiF4 + Al(CH3)3 → SiF3CH3 + Al(CH3)2F", "ωB97M-V": -73.2, "PW6B95-D3(BJ)": -73.6, "PBE0-D3(BJ)": -73.1, "r²SCAN-D4": -71.6}, {"member": "Ta(CH3)2F3 + Al(CH3)3 → Ta(CH3)3F2 + Al(CH3)2F", "ωB97M-V": -14.1, "PW6B95-D3(BJ)": -17.1, "PBE0-D3(BJ)": -14.7, "r²SCAN-D4": -13.4}, {"member": "Ta(CH3)F4 + Al(CH3)3 → Ta(CH3)2F3 + Al(CH3)2F", "ωB97M-V": -20.0, "PW6B95-D3(BJ)": -22.5, "PBE0-D3(BJ)": -19.9, "r²SCAN-D4": -17.6}, {"member": "TaF5 + Al(CH3)3 → Ta(CH3)F4 + Al(CH3)2F", "note": "Its own record has doubts.", "ωB97M-V": -36.5, "PW6B95-D3(BJ)": -38.7, "PBE0-D3(BJ)": -35.0, "r²SCAN-D4": -31.9}, {"member": "Ti(CH3)2F2 + Al(CH3)3 → Ti(CH3)3F + Al(CH3)2F", "ωB97M-V": 20.5, "PW6B95-D3(BJ)": 20.2, "PBE0-D3(BJ)": 23.9, "r²SCAN-D4": 24.6}, {"member": "Ti(CH3)3F + Al(CH3)3 → Ti(CH3)4 + Al(CH3)2F", "ωB97M-V": 31.3, "PW6B95-D3(BJ)": 30.4, "PBE0-D3(BJ)": 33.7, "r²SCAN-D4": 33.1}, {"member": "Ti(CH3)F3 + Al(CH3)3 → Ti(CH3)2F2 + Al(CH3)2F", "ωB97M-V": 5.0, "PW6B95-D3(BJ)": 4.8, "PBE0-D3(BJ)": 9.5, "r²SCAN-D4": 11.9}, {"member": "TiF4 + Al(CH3)3 → Ti(CH3)F3 + Al(CH3)2F", "note": "Its own record has doubts.", "ωB97M-V": -16.5, "PW6B95-D3(BJ)": -16.8, "PBE0-D3(BJ)": -10.6, "r²SCAN-D4": -6.5}, {"member": "W(CH3)2F4 + Al(CH3)3 → W(CH3)3F3 + Al(CH3)2F", "note": "Its own record has doubts.", "ωB97M-V": -50.2, "PW6B95-D3(BJ)": -47.7, "PBE0-D3(BJ)": -45.9, "r²SCAN-D4": -36.6}, {"member": "W(CH3)3F3 + Al(CH3)3 → W(CH3)4F2 + Al(CH3)2F", "note": "Its own record has doubts.", "ωB97M-V": -47.7, "PW6B95-D3(BJ)": -48.9, "PBE0-D3(BJ)": -46.2, "r²SCAN-D4": -38.5}, {"member": "W(CH3)F5 + Al(CH3)3 → W(CH3)2F4 + Al(CH3)2F", "note": "Its own record has doubts.", "ωB97M-V": -77.3, "PW6B95-D3(BJ)": -82.5, "PBE0-D3(BJ)": -76.6, "r²SCAN-D4": -70.0}, {"member": "WF6 + Al(CH3)3 → W(CH3)F5 + Al(CH3)2F", "ωB97M-V": -29.6, "PW6B95-D3(BJ)": -31.4, "PBE0-D3(BJ)": -26.2, "r²SCAN-D4": -20.0}, {"member": "WO(CH3)2F2 + Al(CH3)3 → WO(CH3)3F + Al(CH3)2F", "note": "Its own record has doubts.", "ωB97M-V": -49.3, "PW6B95-D3(BJ)": -56.7, "PBE0-D3(BJ)": -52.1, "r²SCAN-D4": -47.1}, {"member": "WO(CH3)3F + Al(CH3)3 → WO(CH3)4 + Al(CH3)2F", "note": "Its own record has doubts.", "ωB97M-V": -10.4, "PW6B95-D3(BJ)": 1.2, "PBE0-D3(BJ)": 0.6, "r²SCAN-D4": 10.6}, {"member": "WO(CH3)F3 + Al(CH3)3 → WO(CH3)2F2 + Al(CH3)2F", "note": "Its own record has doubts.", "ωB97M-V": -53.9, "PW6B95-D3(BJ)": -55.2, "PBE0-D3(BJ)": -52.5, "r²SCAN-D4": -49.0}, {"member": "WOF4 + Al(CH3)3 → WO(CH3)F3 + Al(CH3)2F", "note": "Its own record has doubts.", "ωB97M-V": -66.0, "PW6B95-D3(BJ)": -66.7, "PBE0-D3(BJ)": -63.0, "r²SCAN-D4": -57.2}, {"member": "Zr(CH3)2F2 + Al(CH3)3 → Zr(CH3)3F + Al(CH3)2F", "ωB97M-V": 34.2, "PW6B95-D3(BJ)": 32.2, "PBE0-D3(BJ)": 34.4, "r²SCAN-D4": 34.2}, {"member": "Zr(CH3)F3 + Al(CH3)3 → Zr(CH3)2F2 + Al(CH3)2F", "note": "Its own record has doubts.", "ωB97M-V": 26.7, "PW6B95-D3(BJ)": 25.1, "PBE0-D3(BJ)": 27.6, "r²SCAN-D4": 27.9}, {"member": "ZrF4 + Al(CH3)3 → Zr(CH3)F3 + Al(CH3)2F", "note": "Its own record has doubts.", "ωB97M-V": 16.7, "PW6B95-D3(BJ)": 14.9, "PBE0-D3(BJ)": 17.7, "r²SCAN-D4": 18.5}], "agreement": {"margin": 4.0, "all methods": {"on_each_member's_sign": {"agree": 57, "disagree": 1}, "on_each_pair's_order": {"agree": 1548, "disagree": 16, "too_close_to_tell": 89}}, "PW6B95-D3(BJ) against ωB97M-V": {"on_each_member's_sign": {"agree": 57, "disagree": 0, "too_close_to_tell": 1}, "on_each_pair's_order": {"agree": 1586, "disagree": 1, "too_close_to_tell": 66}, "mean_difference": -0.112, "mean_absolute_difference_as_percent_of_the_mean_size": 2.6, "mean_absolute_difference_in_changes_between_members_as_percent_of_their_mean_size": 3.5}, "PBE0-D3(BJ) against ωB97M-V": {"on_each_member's_sign": {"agree": 57, "disagree": 0, "too_close_to_tell": 1}, "on_each_pair's_order": {"agree": 1579, "disagree": 0, "too_close_to_tell": 74}, "mean_difference": 3.79, "mean_absolute_difference_as_percent_of_the_mean_size": 4.7, "mean_absolute_difference_in_changes_between_members_as_percent_of_their_mean_size": 5.0}, "r²SCAN-D4 against ωB97M-V": {"on_each_member's_sign": {"agree": 57, "disagree": 1}, "on_each_pair's_order": {"agree": 1556, "disagree": 11, "too_close_to_tell": 86}, "mean_difference": 9.69, "mean_absolute_difference_as_percent_of_the_mean_size": 11.4, "mean_absolute_difference_in_changes_between_members_as_percent_of_their_mean_size": 11.6}}}, {"quantity": "the enthalpy of the fastest path's highest saddle over the free reactants at 298 K, in kJ/mol", "methods_and_checks": ["Single points in def2-TZVPD in PySCF, on ωB97X-D3(BJ) structures (or in a few cases ωB97X-V's) that the learned potential OrbMol-v2 proposed, with harmonic thermal terms. Each is one reaction of free molecules in the gas, which was listed by rule, and the pair may react faster in another way. Against measurements on small molecules, ωB97M-V missed three of our five marks. Its reaction enthalpies are off by 7 kJ/mol on average (8%) in 27 cases with no transition metal, which passed, and by 20 (24%) in 14 with one, which missed. Its 16 rates of abstraction are off threefold on average, which passed. Its 12 other rates are off twentyfold, and their changes between like cases by 106%, which missed. The worst are its only two of transition metals: Ti(NMe2)4 with NH3 is ten million times too slow, for no known reason, and Fe(CO)4 with H2, which changes spin, 20,000 times too fast. Its 20 activation energies are off by 7 kJ/mol (42%), which missed. In that order CCSD(T), which lacks that Ti case, is off by 6%, 16%, elevenfold, eightfold and 21%. Four more cases have no calculated rate. Nearly all the rates are of silanes and germanes, and none is of Mo, W, Ru, Rh or Ir, nor of an exchange between centres, a silylation, an addition to an oxo or a transfer of O."], "members": [{"note": "Its own record has doubts.", "ωB97M-V": -75.8, "PW6B95-D3(BJ)": -77.4, "PBE0-D3(BJ)": -67.8, "r²SCAN-D4": -79.3}, {"note": "Its own record has doubts.", "ωB97M-V": -201.5, "PW6B95-D3(BJ)": -191.0, "PBE0-D3(BJ)": -164.4, "r²SCAN-D4": -152.8}, {"note": "Its own record has doubts.", "ωB97M-V": -33.7, "PW6B95-D3(BJ)": -41.5, "PBE0-D3(BJ)": -29.3, "r²SCAN-D4": -38.6}, {"note": "Its own record has doubts.", "ωB97M-V": -88.2, "PW6B95-D3(BJ)": -90.4, "PBE0-D3(BJ)": -72.9, "r²SCAN-D4": -78.9}, {"note": "Its own record has doubts.", "ωB97M-V": -39.6, "PW6B95-D3(BJ)": -49.0, "PBE0-D3(BJ)": -40.5, "r²SCAN-D4": -51.9}, {"ωB97M-V": 7.4, "PW6B95-D3(BJ)": -5.4, "PBE0-D3(BJ)": 1.1, "r²SCAN-D4": -12.1}, {"note": "Its own record has doubts.", "ωB97M-V": -60.0, "PW6B95-D3(BJ)": -65.2, "PBE0-D3(BJ)": -55.1, "r²SCAN-D4": -55.8}, {"ωB97M-V": 10.2, "PW6B95-D3(BJ)": 9.0, "PBE0-D3(BJ)": 11.4, "r²SCAN-D4": 21.6}, {"note": "Its own record has doubts.", "ωB97M-V": -83.9, "PW6B95-D3(BJ)": -84.6, "PBE0-D3(BJ)": -72.3, "r²SCAN-D4": -76.5}, {"note": "Its own record has doubts.", "ωB97M-V": 36.5, "PW6B95-D3(BJ)": 22.6, "PBE0-D3(BJ)": 31.8, "r²SCAN-D4": 13.0}, {"note": "Its own record has doubts.", "ωB97M-V": 20.1, "PW6B95-D3(BJ)": 9.9, "PBE0-D3(BJ)": 17.5, "r²SCAN-D4": 3.1}, {"note": "Its own record has doubts.", "ωB97M-V": -135.3, "PW6B95-D3(BJ)": -131.7, "PBE0-D3(BJ)": -118.2, "r²SCAN-D4": -103.5}, {"note": "Its own record has doubts.", "ωB97M-V": -27.9, "PW6B95-D3(BJ)": -39.1, "PBE0-D3(BJ)": -32.9, "r²SCAN-D4": -53.6}, {"ωB97M-V": 63.7, "PW6B95-D3(BJ)": 62.2, "PBE0-D3(BJ)": 64.1, "r²SCAN-D4": 60.3}, {"ωB97M-V": 52.1, "PW6B95-D3(BJ)": 50.4, "PBE0-D3(BJ)": 53.2, "r²SCAN-D4": 48.1}, {"ωB97M-V": 44.4, "PW6B95-D3(BJ)": 41.6, "PBE0-D3(BJ)": 43.5, "r²SCAN-D4": 39.3}, {"ωB97M-V": 22.1, "PW6B95-D3(BJ)": 20.1, "PBE0-D3(BJ)": 23.2, "r²SCAN-D4": 16.9}, {"note": "Its own record has doubts.", "ωB97M-V": -83.4, "PW6B95-D3(BJ)": -82.5, "PBE0-D3(BJ)": -70.9, "r²SCAN-D4": -75.6}, {"note": "Its own record has doubts.", "ωB97M-V": -48.7, "PW6B95-D3(BJ)": -48.5, "PBE0-D3(BJ)": -37.4, "r²SCAN-D4": -41.4}, {"note": "Its own record has doubts.", "ωB97M-V": -49.4, "PW6B95-D3(BJ)": -53.7, "PBE0-D3(BJ)": -43.0, "r²SCAN-D4": -52.4}, {"note": "Its own record has doubts.", "ωB97M-V": -89.8, "PW6B95-D3(BJ)": -97.5, "PBE0-D3(BJ)": -84.4, "r²SCAN-D4": -84.3}, {"ωB97M-V": 20.8, "PW6B95-D3(BJ)": 12.3, "PBE0-D3(BJ)": 18.5, "r²SCAN-D4": 7.3}, {"note": "Its own record has doubts.", "ωB97M-V": -77.4, "PW6B95-D3(BJ)": -77.6, "PBE0-D3(BJ)": -64.1, "r²SCAN-D4": -61.1}, {"note": "Its own record has doubts.", "ωB97M-V": -29.5, "PW6B95-D3(BJ)": -21.9, "PBE0-D3(BJ)": -18.5, "r²SCAN-D4": -9.3}, {"note": "Its own record has doubts.", "ωB97M-V": -53.8, "PW6B95-D3(BJ)": -56.9, "PBE0-D3(BJ)": -50.0, "r²SCAN-D4": -55.2}, {"note": "Its own record has doubts.", "ωB97M-V": -43.5, "PW6B95-D3(BJ)": -48.6, "PBE0-D3(BJ)": -38.0, "r²SCAN-D4": -41.3}]}]}